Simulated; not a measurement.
{"film": "amorphous InGaZnO₄", "defect": "one H in an oxygen vacancy", "series": "Single H atoms in oxygen vacancies in amorphous InGaZnO₄, from site to site", "method": "Plane-wave PAW DFT in our DFT code, at the one k-point (¼, ¼, ¼) and at the film's own fixed lattice. r²SCAN found the structures, with the middle of a smooth cutoff at 330 eV in the searches and then at 540 eV. HSE06, DD-PBE0 and HISS are single points at those structures, at 510 eV. DD-PBE0 has 1/ε∞ = 0.276 of exact exchange, by the film's calculated ε∞, and HISS is a double range-separated hybrid. An even number of electrons was relaxed without spin, and then tested for a lower magnetic state in r²SCAN, but in the hybrids only at saddles with a narrow gap. \"HSE06, relaxed\" is no single point, but has each structure converged again in HSE06. At each charge DFT relaxed starting structures about the site, and for a full shell that stayed there a learned potential proposed more. The lowest form at the site was taken, which needn't be the lowest in the cell. Where hops were searched, it then settled, step by step, into any lower minimum that it reaches with its electrons kept, either over less than 0.2 eV or, if that minimum is no hop away, by a way no higher than its lowest hop. Values are for the settled form unless they say otherwise. Only forms with the H on metal were searched, and a hydroxyl beside trapped electrons may lie lower. Further electrons count as the defect's if a metal within 4.2 Å of the H has a good share of them, so their trap may be a new bond beside it. Some starts at −1 moved metals or an O by 1 to 3 Å to make room for one, and how fast such a form arises is unknown. The learned potential followed up only the first round of those starts, and only where that gave a new or lower form. A hop moves an O or H by over 1.5 Å to another site, or changes what an H is bonded to. It keeps any trapped electrons at every minimum and saddle on its way, and in r²SCAN has a barrier back of at least 0.15 eV. Its barrier is r²SCAN's highest saddle over the start, with no zero-point energy or correction for images. Where it has several, those within 0.1 eV of that one were tested too, and some lower ones, as where its prefactor is large. Its rate adds the waiting time over any of them that lengthens the wait by a quarter or more in some method. An untested one may still be the slowest. A rate is along that one way, and counts no time in any minimum but the start. A hop's end may fall further. A single hop may be undone, so these aren't the activation energies of diffusion. Climbing-image nudged elastic bands (NEBs) ran towards the likeliest neighbouring minima. A saddle was sought at each hump, and any that converged was relaxed down both sides, until saddles, or NEBs with no hump, joined the two ends, or a few rounds had run. The lowest hops found are given, with each sort of end in turn. Rates are from harmonic transition-state theory with quantum modes and no thermal expansion, times Skodje and Truhlar's tunnelling factor for a parabolic barrier. A prefactor is one saddle's rate divided by exp(−barrier/kT), so it includes the zero-point energy, which the barrier leaves out. Every method's rate has r²SCAN's prefactor, in which any other mode within 15 cm⁻¹ of zero counts as 15. The modes are the whole cell's, at the lower cutoff. Structures and charges are r²SCAN's. In, Ga and Zn count as bonded to O within 2.65, 2.35 and 2.5 Å, and to H within 2.45, 2.2 and 2.25. A bond to O is broken or made if it passes that by 0.15 Å on both sides. Coordinates are in Å from the O, the vacant site, the H or the middle of two H.", "film's_making": "The film is modelled by 8 cubic, periodic and stoichiometric cells of 168 atoms, with no surface and no hydrogen of their own. A learned potential cooled each from a melt, at 10 K/ps from 1,900 to 700 K, at no pressure. r²SCAN relaxed the cells to zero pressure, though a cube keeps a shear stress of about 1 GPa, and aged them: it put a vacancy (neutral, and +2) or a proton at each O, or a hydride beside each metal atom, relaxed, undid that and relaxed again, and kept any form that was over 0.04 eV lower with no O–O or metal–metal bond. A wider search can still find lower ones. A sputtered or ALD film isn't made so, and its structure may differ.", "known_errors": "At 34 sites r²SCAN's search was repeated with twice the effort and another seed. Of their 50 lowest barriers, 37 stayed within 0.05 eV. The rest moved by a median of 24%, and three several-fold, mostly as the defect began in another form. At the full cutoff and with opposite finite differences, 12 hops' r²SCAN prefactors moved by 0.08 of a decade (root mean square; 20%), but the harmonic approximation itself wasn't tested. Converged again in cells eight times as large, in r²SCAN at the lower cutoff, 61 barriers moved by 0.10 eV (root mean square; 12% of their mean), and most where the defect rearranges the film widely. Nine more had saddles whose filled level lay over r²SCAN's conduction edge or within 0.3 eV of it, and at least four of those ionised. Even with their electrons kept at the defect, the nine fell by 25% on average (17% in HSE06 at those structures), and two by over 75%. At the same structures, 31 r²SCAN barriers differed in VASP by 0.05 eV (root mean square; 6%). Against the RPA at the same structures, 36 barriers of defects with H were on average 12% lower in r²SCAN, and 7 to 8% in HSE06 and DD-PBE0, while HISS's scattered by 12%. For 24 of bare vacancies, the root mean square difference was 5% in HSE06 and DD-PBE0, 10% in r²SCAN and 14% in HISS.", "lab_check": "We found no measured barrier or rate that is known to be this defect's, so these values are unchecked. Models of films' anneals and transistors' drift that were built on like calculations have missed their tests against measurements.", "cell": {"atoms": "In24 Ga24 Zn24 O96", "side_Å": 12.96, "film's_density_g/cm³": 5.84}, "site": "cell 4, site 130 (Ga2Zn), an O that was chosen at random, apart from its cell's others", "charges": [{"charge": "+1", "start": {"vacant_O_site_in_the_perfect_film": {"its_metals_(and_how_many_O_each_has)": "Ga at 1.93 Å (4 O), Zn at 1.95 Å (5 O), Ga at 1.97 Å (5 O)", "Bader_charge_e": -1.31, "electron's_potential_energy_over_the_mean_at_O_eV": 0.62}, "hydrogen_is": "H on metal", "hydrogen": [{"nearest_O_Å": 2.68, "its_metals": "Zn at 1.65 Å (4 O), Zn at 1.67 Å (3 O)", "Bader_charge_e": -0.43}]}, "search": "61 relaxations at neighbouring places, 19 NEBs and 26 saddles", "ionising": "It can give electrons to the conduction band, as it becomes a hydroxyl. In r²SCAN the lowest such way found has its top 1.28 eV over the start. That is only an upper bound, and has no rate, since the band lies well over its true edge at this k-point.", "hops": [{"hop": "H moves among the metals", "saddles_on_the_way": 2, "H_moves_Å": [1.95], "film's_change": {"furthest_move": "Zn by 1.28 Å", "move_over_0.5_Å": "1 Zn", "bonds_broken": "1 Zn–O", "bonds_made": "1 In–O and 2 Zn–O"}, "saddle": {"its_unstable_mode_moves_most": "H", "hydrogen": [{"nearest_O_Å": 2.428, "its_metals": "Zn at 1.66 Å (3 O), Zn at 2.24 Å (4 O)", "Bader_charge_e": -0.42}], "atoms_within_3.5_Å_of_the_moving_H_xyz": "H 0.00 0.00 0.00; Zn -0.12 -0.31 -1.62; Zn 2.02 -0.82 0.51; O 1.86 -0.50 -1.48; Ga -1.41 2.07 -0.49; O -1.67 1.60 1.24; O -1.96 -1.42 1.22; O -1.20 -1.98 -1.77; Ga -1.44 -2.62 -0.07; O 0.13 2.77 -1.17; O -2.70 0.85 -1.13; O 3.13 0.69 1.07; Zn -0.64 2.01 2.73; In -3.29 0.29 0.99", "imaginary_wavenumber_cm⁻¹": 250}, "end": {"hydrogen_is": "H on metal", "hydrogen": [{"nearest_O_Å": 2.481, "its_metals": "Zn at 1.63 Å (3 O), Ga at 1.70 Å (4 O)", "Bader_charge_e": -0.44}]}, "end_over_the_start_eV": {"r²SCAN": 0.17, "HSE06": 0.16, "DD-PBE0": 0.16, "HISS": 0.18, "HSE06, relaxed": 0.17}, "barrier_eV": {"r²SCAN": 0.58, "HSE06": 0.58, "DD-PBE0": 0.58, "HISS": 0.63, "HSE06, relaxed": 0.58}, "barrier's_range_across_methods": {"eV": 0.05, "percent_of_their_mean": 9}, "zero-point_change_eV": -0.06, "rates": {"100 °C": {"prefactor_THz": 18.0, "log10_of_the_rate_per_second": {"r²SCAN": 5.4, "HSE06": 5.4, "DD-PBE0": 5.4, "HISS": 4.7, "HSE06, relaxed": 5.4}, "range_in_decades": 0.7, "H's_rate_over_D's": 1.6}, "250 °C": {"prefactor_THz": 13.0, "log10_of_the_rate_per_second": {"r²SCAN": 7.5, "HSE06": 7.5, "DD-PBE0": 7.5, "HISS": 7.0, "HSE06, relaxed": 7.5}, "range_in_decades": 0.5, "H's_rate_over_D's": 1.4}, "400 °C": {"prefactor_THz": 11.0, "log10_of_the_rate_per_second": {"r²SCAN": 8.7, "HSE06": 8.7, "DD-PBE0": 8.7, "HISS": 8.3, "HSE06, relaxed": 8.7}, "range_in_decades": 0.4, "H's_rate_over_D's": 1.3}}}, {"hop": "from H on metal to a hydroxyl", "saddles_on_the_way": 2, "H_moves_Å": [2.12], "film's_change": {"furthest_move": "Zn by 1.29 Å", "move_over_0.5_Å": "2 Zn, 1 Ga and 2 O", "bonds_broken": "1 Ga–O and 2 Zn–O", "bonds_made": "1 In–O and 2 Zn–O"}, "saddle": {"its_unstable_mode_moves_most": "H", "hydrogen": [{"nearest_O_Å": 1.374, "next_O_Å": 2.59, "between_those_O_Å": 3.04, "nearest_O's_metals": "Zn at 1.93 Å (4 O), Zn at 1.95 Å (4 O), In at 2.21 Å (6 O)", "its_metals": "Zn at 1.76 Å (3 O), Ga at 1.94 Å (3 O)", "Bader_charge_e": 0.0}], "atoms_within_3.5_Å_of_the_moving_H_xyz": "H 0.00 0.00 0.00; O 0.63 0.33 -1.18; Zn 1.01 -0.21 1.42; Ga -1.45 -1.10 0.68; Zn -1.00 0.15 -2.20; O -2.05 -1.11 -1.14; O 1.89 -1.91 0.62; In 2.38 -1.01 -1.37; O 2.22 1.36 1.65; Zn 1.56 1.88 -1.90; O -1.21 -2.74 1.58; O -2.80 -0.56 1.83", "imaginary_wavenumber_cm⁻¹": 1235}, "end": {"hydrogen_is": "a hydroxyl", "hydrogen": [{"nearest_O_Å": 0.982, "next_O_Å": 2.84, "between_those_O_Å": 3.43, "nearest_O's_metals": "Zn at 1.99 Å (4 O), Zn at 2.00 Å (4 O), In at 2.31 Å (6 O)", "Bader_charge_e": 0.54}], "trapped_electrons": {"of_the_highest_filled_level": "Zn with 3 O has 20% (and gains 0.55 e), Ga with 3 O has 20% (and gains 0.62 e)", "closest_of_those_metals": "Zn–Ga at 2.52 Å, against 3.42 in the perfect film"}}, "end_over_the_start_eV": {"r²SCAN": 0.99, "HSE06": 0.97, "DD-PBE0": 0.99, "HISS": 1.11, "HSE06, relaxed": 0.97}, "barrier_eV": {"r²SCAN": 1.51, "HSE06": 1.55, "DD-PBE0": 1.58, "HISS": 1.73, "HSE06, relaxed": 1.55}, "barrier's_range_across_methods": {"eV": 0.21, "percent_of_their_mean": 13}, "zero-point_change_eV": -0.05, "rates": {"100 °C": {"prefactor_THz": 66.0, "log10_of_the_rate_per_second": {"r²SCAN": -6.6, "HSE06": -7.2, "DD-PBE0": -7.5, "HISS": -9.5, "HSE06, relaxed": -7.2}, "range_in_decades": 2.9, "H's_rate_over_D's": 3.6}, "250 °C": {"prefactor_THz": 25.0, "log10_of_the_rate_per_second": {"r²SCAN": -1.2, "HSE06": -1.6, "DD-PBE0": -1.8, "HISS": -3.2, "HSE06, relaxed": -1.6}, "range_in_decades": 2.0, "H's_rate_over_D's": 2.2}, "400 °C": {"prefactor_THz": 17.0, "log10_of_the_rate_per_second": {"r²SCAN": 1.9, "HSE06": 1.6, "DD-PBE0": 1.4, "HISS": 0.3, "HSE06, relaxed": 1.6}, "range_in_decades": 1.6, "H's_rate_over_D's": 1.8}}}, {"hop": "from H on metal to a hydroxyl", "saddles_on_the_way": 2, "H_moves_Å": [1.25], "film's_change": {"furthest_move": "Zn by 1.53 Å", "move_over_0.5_Å": "1 Zn, 1 Ga and 1 O", "bonds_broken": "1 Ga–O", "bonds_made": "1 In–O and 1 Zn–O"}, "saddle": {"its_unstable_mode_moves_most": "H", "hydrogen": [{"nearest_O_Å": 1.382, "next_O_Å": 2.5, "between_those_O_Å": 2.83, "nearest_O's_metals": "Ga at 1.87 Å (4 O), Zn at 1.95 Å (4 O), In at 2.30 Å (6 O)", "its_metals": "Ga at 2.03 Å (3 O), Zn at 2.13 Å (4 O)", "Bader_charge_e": 0.07}], "atoms_within_3.5_Å_of_the_moving_H_xyz": "H 0.00 0.00 0.00; O -0.82 1.09 0.25; Ga -0.45 -1.91 -0.49; Zn 1.98 -0.77 -0.12; O -1.89 -1.50 0.64; Ga -1.13 2.10 -1.29; Zn -0.46 1.99 1.94; O -0.02 0.17 2.84; Ga -1.44 -0.98 2.39; O 1.97 -0.32 -2.21; Zn 0.26 -0.43 -2.96; In -2.98 0.33 0.27; O -0.85 -1.86 -2.36; O -2.43 0.90 -1.87; O 0.44 2.74 -1.92; O 3.31 0.66 0.32", "imaginary_wavenumber_cm⁻¹": 1384}, "end": {"hydrogen_is": "a hydroxyl", "hydrogen": [{"nearest_O_Å": 0.982, "next_O_Å": 2.46, "between_those_O_Å": 2.85, "nearest_O's_metals": "Ga at 1.91 Å (4 O), Zn at 2.00 Å (5 O), In at 2.38 Å (6 O)", "Bader_charge_e": 0.57}], "trapped_electrons": {"of_the_highest_filled_level": "Ga with 3 O has 20% (and gains 0.70 e), Zn with 4 O has 17% (and gains 0.41 e)", "closest_of_those_metals": "Ga–Zn at 2.59 Å, against 3.42 in the perfect film"}}, "end_over_the_start_eV": {"r²SCAN": 0.94, "HSE06": 0.97, "DD-PBE0": 1.01, "HISS": 1.26, "HSE06, relaxed": 0.96}, "barrier_eV": {"r²SCAN": 1.59, "HSE06": 1.71, "DD-PBE0": 1.77, "HISS": 2.09, "HSE06, relaxed": 1.71}, "barrier's_range_across_methods": {"eV": 0.51, "percent_of_their_mean": 29}, "zero-point_change_eV": -0.11, "rates": {"100 °C": {"prefactor_THz": 930.0, "log10_of_the_rate_per_second": {"r²SCAN": -6.4, "HSE06": -8.1, "DD-PBE0": -8.9, "HISS": -13.3, "HSE06, relaxed": -8.1}, "range_in_decades": 6.9, "H's_rate_over_D's": 5.4}, "250 °C": {"prefactor_THz": 180.0, "log10_of_the_rate_per_second": {"r²SCAN": -1.0, "HSE06": -2.2, "DD-PBE0": -2.8, "HISS": -5.9, "HSE06, relaxed": -2.2}, "range_in_decades": 4.9, "H's_rate_over_D's": 2.5}, "400 °C": {"prefactor_THz": 100.0, "log10_of_the_rate_per_second": {"r²SCAN": 2.1, "HSE06": 1.2, "DD-PBE0": 0.8, "HISS": -1.7, "HSE06, relaxed": 1.2}, "range_in_decades": 3.8, "H's_rate_over_D's": 1.9}}}]}], "note_on_the_runs": "A run of rough relaxations has up to four, with the time of all and the steps of the longest.", "run_times": ["rough r²SCAN relaxations of a search, in our DFT code, 18 runs (168 atoms): 290 to 491 s each on 8 vCPUs (AMD EPYC).", "rough r²SCAN bands, with their saddles and descents, in our DFT code, 19 runs (168 atoms): 407 to 2,255 s each on 8 vCPUs (AMD EPYC, Intel Xeon).", "r²SCAN saddle search and single point, in our DFT code, 4 runs (168 atoms): 239 to 316 s each on 8 vCPUs (AMD EPYC).", "single points in HSE06, DD-PBE0, HISS, with the search for lower states, in our DFT code, 5 runs (168 atoms): 38 to 61 s each on one H200.", "HSE06 saddle search and single point, in our DFT code (168 atoms): 28 s on one H100.", "r²SCAN relaxation and single point, in our DFT code, 3 runs (168 atoms): 205 to 226 s each on 8 vCPUs (AMD EPYC).", "single points in HSE06, DD-PBE0, HISS, with the search for lower states, in our DFT code (168 atoms): 55 s on one H100.", "HSE06 relaxation and single point, in our DFT code (168 atoms): 24 s on one H100.", "the whole cell's rough r²SCAN force constants, by finite differences, in our DFT code, 3 runs (168 atoms): 172 to 443 s each on one H200.", "HSE06 saddle search and single point, in our DFT code, 2 runs (168 atoms): 27 to 40 s each on one H200.", "HSE06 relaxation and single point, in our DFT code, 2 runs (168 atoms): 22 to 37 s each on one H200.", "the whole cell's rough r²SCAN force constants, by finite differences, in our DFT code (168 atoms): 210 s on one H100."]}